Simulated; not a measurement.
{"material": "Fm-3m GeTe(111) on Pmn2₁ Cu₂MgSiS₄(010)", "family": "junctions of semiconductors and insulators", "design": {"substrate": "Cu2MgSiS4", "film": "GeTe Fm-3m", "fit": 1}, "method": "One abrupt interface between two stoichiometric slabs in vacuum, at 0 K, with the film strained to the substrate. Indices are on the axes of each space group's standard setting. Each crystal was relaxed beforehand in r²SCAN+rVV10 in VASP. The learned potential PET-MAD ranked its faces and endings, and with D3 chose the arrangement, and but for magnetic metals and some other magnets set the film's thinning and inner displacements and each slab's far face, which DFT holds as they are. r²SCAN+rVV10 in our DFT code (PAW, 480 eV, dipole correction) relaxed up to 6 Å on each side of the interface, and the same atoms of each slab alone, for up to three pairs of endings. The values are those of the pair with the highest work of separation less the cost of its two cuts, which is the potential's less what the bare slabs gain in DFT. Band edges are those of the unstrained bulk crystals in HSE06, plus any spin–orbit shift from r²SCAN in VASP, lined up by the atoms' potentials in each slab's middle, and followed to the interface along any field there.", "check_against_measurements": {"summary": "The valence offsets were compared with published measurements on 103 pairs, whatever face was measured, and the conduction offsets on 40, many of them derived from measured gaps. They were 0.91 and 0.93 eV off (root mean square). Half of the valence offsets were within 0.38 eV, but 19 missed by over 1 eV, and the worst by 3.9 eV. Sorted afterwards, those with a face that is said to be made neutral by a partly filled plane, or with a warning of a field, did no better than predicting no change, and those with a gap of over 6 eV were about 1.2 eV off. The work and the dipole are unchecked. About a fifth of the library was added after this comparison: most of its magnets, ordered alloys and semimetals, every crystal of over 24 atoms, and those with Pr, Nd or a noble gas.", "properties": {"valence offset": {"bar": "missed, with a mean error in a change of 0.92 eV, against a bar of 0.35 and 1.76 for predicting no change", "least_change_taken_as_resolved": "0.95 eV"}, "conduction offset": {"bar": "missed, with a mean error in a change of 0.70 eV, against a bar of 0.35 and 1.42 for predicting no change", "least_change_taken_as_resolved": "0.95 eV"}}}, "known_limit": "Our DFT code often warns that a k-mesh, which is shifted off Γ, lacks the crystal's symmetry. For 107 bulk crystals with that warning, the HSE06 gaps were within 0.1 eV of VASP's. Its effect on the slabs is untested.", "warnings": ["Spin–orbit coupling may close or invert GeTe's gap, which these edges don't allow for, so they may be out by a few tenths of an eV.", "Nothing tests how far the two crystals would react in time, or whether this interface could be grown. Other faces, endings or oxygen contents can give very different values."], "caution": "Some of these results are doubtful; see the notes after them.", "substrate": {"formula": "Cu2MgSiS4", "space_group": "Pmn2_1", "lattice_lengths_A": [7.507, 6.385, 6.154], "face": "(010)", "cells_in_the_ending": 1, "outer_planes_before_relaxing": "Cu₂S₂, MgSiS at 1.0 Å, S at 1.3 Å", "on_the_relaxed_bare_face": "each element's outermost atom lies at a depth of 0.0 Å for S, 0.7 Å for Cu, 1.0 Å for Si and 1.2 Å for Mg", "hse06_gap_eV": 3.11, "r2scan_rvv10_gap_without_spin_orbit_coupling_eV": 2.24, "spin_orbit_coupling_included": true, "bare_ionisation_energy_eV": 6.01, "bare_electron_affinity_eV": 2.91}, "film": {"formula": "GeTe", "space_group": "Fm-3m", "lattice_lengths_A": [5.945, 5.945, 5.945], "face": "(111)", "cells_in_the_ending": 2, "outer_planes_before_relaxing": "Ge, Te₂ at 1.7 Å", "on_the_relaxed_bare_face": "each element's outermost atom lies at a depth of 0.0 Å for Ge and 1.3 Å for Te", "note": "The lattice lengths are the unstrained crystal's, and the bare levels the strained film's.", "hse06_gap_eV": 0.28, "r2scan_rvv10_gap_without_spin_orbit_coupling_eV": 0.12, "spin_orbit_coupling_included": true, "bare_ionisation_energy_eV": 4.45, "bare_electron_affinity_eV": 4.17}, "fit": "6 cells of GeTe(111) on 2 of Cu₂MgSiS₄(010), with [1-21] along [100], in 92.4 Å² and 180 atoms; the film is strained by +3.1% and −2.4% in the plane and −0.1% along its normal", "values": {"valence_offset_eV": 1.43, "conduction_offset_eV": -1.39, "work_of_separation_J_per_m2": 0.36, "shortest_distance_across_A": 2.4, "interface_dipole_eV": -0.13, "alignment": "straddling (type I), with the lower conduction edge in GeTe and the higher valence edge in GeTe"}, "standard_errors": {}, "definitions": {"valence_offset_eV": "The film's valence edge less the substrate's.", "conduction_offset_eV": "The film's conduction edge less the substrate's.", "work_of_separation_J_per_m2": "The energy to part the interface into two relaxed slabs, with the film still strained.", "shortest_distance_across_A": "The shortest distance between an atom of the substrate and one of the film.", "interface_dipole_eV": "How far joining raises the film's levels against the substrate's, from where a common vacuum level puts them."}, "search": ["the learned potential PET-MAD, with D3's dispersion, relaxed 32 placings, and has a work of separation of 0.40 J/m² for this one", "Cu₂MgSiS₄ ends, before relaxing and in one cell of its face, in Cu₂S₂, MgSiS at 1.0 Å, S at 1.3 Å", "GeTe(111) is made neutral by a partly filled outer plane, and ends, before relaxing and in 2 cells of its face, in Ge, Te₂ at 1.7 Å"], "other_endings": [], "bonding": "shortest distance across 2.40 Å (Ge–Cu, the film's atom first); contacts within 1.17 times their covalent radii and 0.7 Å of both atoms' shortest: Ge–Cu 2.2 per nm² at 2.40–2.45 Å", "structure": {"cell_A": [[0.0, 7.507, 0.0], [-12.308, 0.0, 0.0], [0.0, 0.0, 57.6]], "symbols": "S S Cu Cu S Si Mg S S Mg Si S Cu Cu S S S S Cu Cu S Si Mg S S Mg Si S Cu Cu S S S S Cu Cu S Si Mg S S Mg Si S Cu Cu S S S S Cu Cu S Si Mg S S Mg Si S Cu Cu S S S S Cu Cu S Si Mg S S Mg Si S Cu Cu S S S S Cu Cu S Si Mg S S Mg Si S Cu Cu S S Ge Te Te Ge Ge Te Te Ge Ge Te Te Ge Ge Te Te Ge Ge Te Te Ge Ge Te Te Ge Ge Te Te Ge Ge Te Te Ge Ge Te Te Ge Ge Te Te Ge Ge Te Te Ge Ge Te Te Ge Ge Te Te Ge Ge Te Te Ge Ge Te Te Ge Ge Te Te Ge Ge Te Te Ge Ge Te Te Ge Ge Te Te Ge Ge Te Te Ge Ge Te Te Ge", "substrate_atoms": 96, "positions_from_the_learned_potential_A": [[-5.41, 1.72, 7.29], [-5.41, 5.78, 7.29], [-3.33, 1.86, 8.01], [-3.33, 5.64, 8.01], [-2.11, 7.5, 8.2], [-6.1, 7.51, 8.33], [-6.02, 3.75, 8.52], [-2.36, 3.75, 8.67], [-5.48, 0.0, 10.4], [-3.01, 0.0, 10.5], [-3.03, 3.75, 10.71], [-5.17, 3.75, 10.81], [-12.3, 1.83, 11.58], [-12.3, 5.68, 11.58], [-2.26, 2.02, 11.71], [-2.26, 5.49, 11.7], [-5.35, 1.72, 13.75], [-5.35, 5.79, 13.75], [-3.08, 1.9, 13.85], [-3.08, 5.61, 13.85], [-2.09, 0.0, 14.67], [-6.11, 0.0, 14.77], [-6.09, 3.75, 14.92], [-2.39, 3.75, 15.01], [-5.47, 0.0, 16.81], [-3.02, 0.0, 16.91], [-3.03, 3.75, 17.05], [-5.17, 3.75, 17.16], [-0.01, 1.86, 17.97], [-0.01, 5.65, 17.97], [-2.28, 2.03, 18.08], [-2.28, 5.47, 18.08], [-5.37, 1.75, 20.15], [-5.35, 5.78, 20.16], [-3.1, 1.88, 20.22], [-3.08, 5.57, 20.24], [-2.09, 7.49, 21.0], [-6.11, 0.01, 21.15], [-6.08, 3.78, 21.39], [-2.46, 3.72, 21.42], [-5.44, 0.06, 23.21], [-2.97, 0.08, 23.26], [-3.03, 3.76, 23.5], [-5.18, 3.91, 23.73], [-0.31, 1.9, 23.88], [-12.17, 5.69, 24.24], [-2.38, 2.06, 24.59], [-2.11, 5.51, 24.34], [-11.57, 1.72, 7.29], [-11.57, 5.78, 7.29], [-9.49, 1.86, 8.01], [-9.49, 5.64, 8.01], [-8.26, 7.5, 8.2], [-12.26, 7.51, 8.33], [-12.17, 3.75, 8.52], [-8.51, 3.75, 8.67], [-11.63, 0.0, 10.4], [-9.17, 0.0, 10.5], [-9.19, 3.75, 10.71], [-11.32, 3.75, 10.81], [-6.14, 1.83, 11.58], [-6.15, 5.68, 11.58], [-8.42, 2.02, 11.71], [-8.42, 5.49, 11.7], [-11.51, 1.72, 13.75], [-11.51, 5.79, 13.75], [-9.24, 1.9, 13.85], [-9.24, 5.61, 13.85], [-8.24, 0.0, 14.67], [-12.26, 0.0, 14.77], [-12.25, 3.75, 14.92], [-8.55, 3.75, 15.01], [-11.62, 0.0, 16.81], [-9.17, 0.0, 16.91], [-9.18, 3.75, 17.05], [-11.32, 3.75, 17.16], [-6.16, 1.86, 17.97], [-6.16, 5.65, 17.97], [-8.43, 2.03, 18.08], [-8.43, 5.47, 18.08], [-11.51, 1.74, 20.11], [-11.5, 5.78, 20.13], [-9.24, 1.87, 20.23], [-9.22, 5.57, 20.24], [-8.24, 7.48, 21.02], [-12.27, 0.01, 21.1], [-12.3, 3.76, 21.28], [-8.54, 3.71, 21.36], [-11.6, 0.06, 23.14], [-9.14, 0.06, 23.27], [-9.21, 3.68, 23.4], [-11.36, 3.71, 23.54], [-6.33, 2.01, 23.87], [-6.39, 5.81, 24.29], [-8.45, 2.04, 24.51], [-8.62, 5.45, 24.39], [-7.27, 1.78, 50.31], [-5.22, 0.52, 48.94], [-7.28, 4.15, 48.87], [-5.22, 3.0, 47.34], [-7.27, 6.76, 46.78], [-7.28, 1.57, 45.21], [-5.22, 5.43, 45.33], [-7.28, 4.08, 43.55], [-9.33, 0.33, 43.55], [-5.23, 2.83, 41.84], [-7.28, 6.58, 41.84], [-5.23, 5.33, 40.12], [-7.28, 1.58, 40.12], [-7.28, 4.08, 38.41], [-9.33, 0.33, 38.41], [-7.28, 6.58, 36.69], [-5.23, 2.83, 36.69], [-5.23, 5.33, 34.98], [-7.28, 1.58, 34.98], [-5.23, 0.33, 33.27], [-7.28, 4.08, 33.27], [-7.29, 6.59, 31.62], [-5.23, 2.71, 31.49], [-7.2, 1.34, 29.99], [-5.21, 5.2, 29.55], [-5.31, 0.34, 28.17], [-7.24, 4.0, 28.0], [-7.04, 6.34, 26.64], [-11.37, 1.78, 50.31], [-9.32, 0.52, 48.94], [-11.38, 4.15, 48.87], [-9.32, 3.0, 47.34], [-11.37, 6.76, 46.78], [-11.38, 1.57, 45.21], [-9.33, 5.43, 45.33], [-11.38, 4.08, 43.55], [-1.12, 0.33, 43.55], [-9.33, 2.83, 41.84], [-11.38, 6.58, 41.84], [-9.33, 5.33, 40.12], [-11.38, 1.58, 40.12], [-11.38, 4.08, 38.41], [-1.12, 0.33, 38.41], [-11.38, 6.58, 36.69], [-9.33, 2.83, 36.69], [-9.33, 5.33, 34.98], [-11.38, 1.58, 34.98], [-9.33, 0.33, 33.27], [-11.38, 4.08, 33.27], [-11.39, 6.59, 31.61], [-9.4, 2.8, 31.57], [-11.37, 1.42, 30.06], [-9.33, 5.13, 29.5], [-9.31, 0.03, 27.65], [-11.36, 3.92, 27.94], [-11.41, 6.2, 26.47], [-3.16, 1.78, 50.31], [-1.11, 0.52, 48.94], [-3.18, 4.15, 48.87], [-1.12, 3.0, 47.34], [-3.17, 6.76, 46.78], [-3.18, 1.57, 45.21], [-1.12, 5.43, 45.33], [-3.18, 4.08, 43.55], [-5.23, 0.33, 43.55], [-1.12, 2.83, 41.84], [-3.18, 6.58, 41.84], [-1.12, 5.33, 40.12], [-3.18, 1.58, 40.12], [-3.18, 4.08, 38.41], [-5.23, 0.33, 38.41], [-3.18, 6.58, 36.69], [-1.12, 2.83, 36.69], [-1.12, 5.33, 34.98], [-3.18, 1.58, 34.98], [-1.12, 0.33, 33.27], [-3.18, 4.08, 33.27], [-3.16, 6.6, 31.6], [-1.09, 2.75, 31.5], [-3.17, 1.38, 30.02], [-1.1, 5.15, 29.47], [-1.06, 0.1, 27.8], [-3.21, 4.03, 27.95], [-3.28, 6.39, 26.62]], "relaxed_positions_A": [[-5.41, 1.72, 7.29], [-5.41, 5.78, 7.29], [-3.33, 1.86, 8.01], [-3.33, 5.64, 8.01], [-2.11, 7.5, 8.2], [-6.1, 7.51, 8.33], [-6.02, 3.75, 8.52], [-2.36, 3.75, 8.67], [-5.48, 0.0, 10.4], [-3.01, 0.0, 10.5], [-3.03, 3.75, 10.71], [-5.17, 3.75, 10.81], [-12.3, 1.83, 11.58], [-12.3, 5.68, 11.58], [-2.26, 2.02, 11.71], [-2.26, 5.49, 11.7], [-5.35, 1.72, 13.75], [-5.35, 5.79, 13.75], [-3.08, 1.9, 13.85], [-3.08, 5.61, 13.85], [-2.09, 0.0, 14.67], [-6.11, 0.0, 14.77], [-6.09, 3.75, 14.92], [-2.39, 3.75, 15.01], [-5.47, 0.0, 16.81], [-3.02, 0.0, 16.91], [-3.03, 3.75, 17.05], [-5.17, 3.75, 17.16], [-0.01, 1.86, 17.97], [-0.01, 5.65, 17.97], [-2.28, 2.03, 18.08], [-2.28, 5.47, 18.08], [-5.37, 1.75, 20.15], [-5.36, 5.79, 20.15], [-3.1, 1.88, 20.23], [-3.09, 5.59, 20.24], [-2.1, 7.5, 21.03], [-6.12, 0.02, 21.16], [-6.08, 3.79, 21.41], [-2.47, 3.73, 21.43], [-5.46, 0.05, 23.22], [-2.97, 0.06, 23.3], [-3.01, 3.76, 23.52], [-5.18, 3.93, 23.73], [-0.28, 1.9, 23.92], [-12.16, 5.69, 24.31], [-2.37, 2.05, 24.59], [-2.11, 5.51, 24.38], [-11.57, 1.72, 7.29], [-11.57, 5.78, 7.29], [-9.49, 1.86, 8.01], [-9.49, 5.64, 8.01], [-8.26, 7.5, 8.2], [-12.26, 7.51, 8.33], [-12.17, 3.75, 8.52], [-8.51, 3.75, 8.67], [-11.63, 0.0, 10.4], [-9.17, 0.0, 10.5], [-9.19, 3.75, 10.71], [-11.32, 3.75, 10.81], [-6.14, 1.83, 11.58], [-6.15, 5.68, 11.58], [-8.42, 2.02, 11.71], [-8.42, 5.49, 11.7], [-11.51, 1.72, 13.75], [-11.51, 5.79, 13.75], [-9.24, 1.9, 13.85], [-9.24, 5.61, 13.85], [-8.24, 0.0, 14.67], [-12.26, 0.0, 14.77], [-12.25, 3.75, 14.92], [-8.55, 3.75, 15.01], [-11.62, 0.0, 16.81], [-9.17, 0.0, 16.91], [-9.18, 3.75, 17.05], [-11.32, 3.75, 17.16], [-6.16, 1.86, 17.97], [-6.16, 5.65, 17.97], [-8.43, 2.03, 18.08], [-8.43, 5.47, 18.08], [-11.51, 1.74, 20.12], [-11.51, 5.78, 20.13], [-9.25, 1.87, 20.22], [-9.24, 5.58, 20.24], [-8.25, 7.49, 21.03], [-12.27, 0.01, 21.11], [-12.31, 3.77, 21.3], [-8.55, 3.72, 21.37], [-11.6, 0.05, 23.15], [-9.14, 0.04, 23.28], [-9.2, 3.68, 23.41], [-11.35, 3.72, 23.55], [-6.3, 2.02, 23.91], [-6.36, 5.81, 24.4], [-8.45, 2.03, 24.51], [-8.6, 5.45, 24.4], [-7.26, 1.77, 50.22], [-5.21, 0.51, 48.85], [-7.27, 4.14, 48.78], [-5.21, 2.98, 47.25], [-7.26, 6.75, 46.7], [-7.27, 1.56, 45.12], [-5.22, 5.41, 45.24], [-7.27, 4.07, 43.46], [-9.32, 0.31, 43.46], [-5.22, 2.82, 41.75], [-7.27, 6.57, 41.75], [-5.22, 5.32, 40.03], [-7.27, 1.57, 40.03], [-7.27, 4.07, 38.32], [-9.32, 0.31, 38.32], [-7.27, 6.57, 36.61], [-5.22, 2.82, 36.61], [-5.22, 5.32, 34.89], [-7.27, 1.57, 34.89], [-5.22, 0.31, 33.18], [-7.27, 4.07, 33.18], [-7.31, 6.56, 31.53], [-5.22, 2.75, 31.43], [-7.21, 1.38, 29.98], [-5.21, 5.19, 29.57], [-5.26, 0.36, 28.21], [-7.22, 3.98, 27.99], [-6.98, 6.34, 26.71], [-11.36, 1.77, 50.22], [-9.31, 0.51, 48.85], [-11.37, 4.14, 48.78], [-9.32, 2.98, 47.25], [-11.37, 6.75, 46.7], [-11.37, 1.56, 45.12], [-9.32, 5.41, 45.24], [-11.37, 4.07, 43.46], [-1.12, 0.31, 43.46], [-9.32, 2.82, 41.75], [-11.37, 6.57, 41.75], [-9.32, 5.32, 40.03], [-11.37, 1.57, 40.03], [-11.37, 4.07, 38.32], [-1.12, 0.31, 38.32], [-11.37, 6.57, 36.61], [-9.32, 2.82, 36.61], [-9.32, 5.32, 34.89], [-11.37, 1.57, 34.89], [-9.32, 0.31, 33.18], [-11.37, 4.07, 33.18], [-11.37, 6.57, 31.5], [-9.37, 2.79, 31.47], [-11.38, 1.43, 30.01], [-9.32, 5.13, 29.47], [-9.28, 0.02, 27.69], [-11.37, 3.89, 27.95], [-11.4, 6.17, 26.54], [-3.15, 1.77, 50.22], [-1.1, 0.51, 48.85], [-3.17, 4.14, 48.78], [-1.11, 2.98, 47.25], [-3.16, 6.75, 46.7], [-3.17, 1.56, 45.12], [-1.11, 5.41, 45.24], [-3.17, 4.07, 43.46], [-5.22, 0.31, 43.46], [-1.12, 2.82, 41.75], [-3.17, 6.57, 41.75], [-1.12, 5.32, 40.03], [-3.17, 1.57, 40.03], [-3.17, 4.07, 38.32], [-5.22, 0.31, 38.32], [-3.17, 6.57, 36.61], [-1.12, 2.82, 36.61], [-1.12, 5.32, 34.89], [-3.17, 1.57, 34.89], [-1.12, 0.31, 33.18], [-3.17, 4.07, 33.18], [-3.14, 6.56, 31.52], [-1.09, 2.76, 31.44], [-3.15, 1.38, 29.99], [-1.1, 5.16, 29.47], [-1.09, 0.1, 27.83], [-3.2, 4.02, 27.97], [-3.31, 6.39, 26.68]], "largest_force_eV_per_A": 0.037}, "notes_on_the_results": {"warnings": ["GeTe's bare levels, and so the dipole, are those of its partly filled plane, and may be far from a real surface's. So may the line-up, where the crystals hardly bond."]}, "run_times": ["structure search with the learned potential PET-MAD and D3 (180 atoms): 317 s on 16 vCPUs (AMD EPYC).", "r²SCAN+rVV10 potentials and edges of a bulk crystal in our DFT code, 2 runs (2 to 16 atoms): 3 to 19 s each on 16 vCPUs (AMD EPYC, Intel Xeon).", "HSE06 band edges of a bulk crystal in our DFT code, 2 runs (2 to 16 atoms): 5 to 22 s each on 16 vCPUs (AMD EPYC, Intel Xeon).", "r²SCAN+rVV10 relaxation of a slab in our DFT code, 3 runs (84 to 180 atoms): 90 to 698 s each on 16 vCPUs (AMD EPYC, Intel Xeon).", "r²SCAN+rVV10 single point of a slab in our DFT code, 3 runs (84 to 180 atoms): 54 to 577 s each on 16 vCPUs (AMD EPYC, Intel Xeon)."]}